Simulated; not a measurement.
{"property": "migration barrier, by several methods", "host": "C", "host_structure": "diamond-cubic", "defect": "interstitial Ag", "charge": 1, "unpaired_electrons": 0, "definition": "The highest point of the lowest path that was found on which the guest can travel without end in at least one direction, counted from the defect's lowest form (a form is a relaxed local minimum), at a fixed charge and spin. As for diffusion in equilibrium, the path needn't pass through that form, though a guest that starts there has to get out of it first. The guest may take a host atom's site while that atom stays beside it (within 3.3 Å for the lowest form, unless the path has a lower one, and about 4.7 Å on the way, or 0.3 Å more in the larger cell). It leaves out the energy to form the defect, and any trapping at others. That path is r²SCAN's, for travel in all three dimensions. A rough first look in r²SCAN tried the charges +2, +1 and 0. This one was taken as the lowest of those over part of the gap. It needn't be the stable one at a given Fermi level.", "in_every_method": "The structures are r²SCAN's, in fixed supercells on the host's r²SCAN lattice, and the other methods' values are at those. A method shares the doubts of those that it builds on. There is no zero-point, thermal or spin–orbit term, and the two functionals have no added dispersion term. The values are for supercells with no spin polarisation, and a state with opposite moments on two parts of the defect can be lower. A charged cell has a uniform background, and no correction, which would nearly cancel in a barrier.", "check_against_measurements": "The measured barriers were of guests and vacancies, mostly in silicon, all under 2.1 eV, and none of a halogen. RPA+ and CCSD(T) came no nearer than r²SCAN. The search can miss a lower form or path, which no later method would mend, and a measured barrier can include trapping or be along a harder direction.", "methods": [{"method": "r²SCAN", "program": "dft", "how": "Plane-wave PAW DFT, on the host's r²SCAN lattice, with the supercell fixed and all atoms free. Forms were relaxed from many starts and joined by climbing-image elastic bands, in r²SCAN at 420 eV, in 128 sites with one mean-value k-point. The search then went on from its low forms and hops in 432 sites with the Γ point. In all it took 121 relaxations and 118 bands in r²SCAN. r²SCAN's barrier is from single points on the deciding structures, at 520 eV with one mean-value k-point. Those runs were made earlier, and aren't among the times below.", "known_error": "It missed 20 measured barriers in covalent semiconductors by 0.11 eV on average (at worst 0.75 too low).", "barrier_eV": 4.23}, {"method": "HSE06", "program": "dft", "how": "r²SCAN's value, plus the change from r²SCAN to HSE06 in self-consistent single points, in 128 sites at 520 eV with one mean-value k-point.", "known_error": "It missed 20 measured barriers in covalent semiconductors by 0.14 eV on average (at worst 0.76 too low).", "doubts": ["Some of these results are doubtful; see the notes after them."], "barrier_eV": 3.81, "notes_on_the_results": {"doubts": ["r²SCAN's value in the smaller cell, where this and the later corrections are taken, differs from the larger cell's by 0.36 eV."]}}, {"method": "RPA+ on r²SCAN's orbitals", "program": "dft", "how": "r²SCAN's value, plus the change from r²SCAN to exact exchange with random-phase correlation and a local short-range correction, evaluated once on r²SCAN's orbitals. That is for the whole cell of 128 sites at 500 eV, without the cores' correlation, at the one k-point (½, ½, 0).", "known_error": "It missed 19 measured barriers in covalent semiconductors by 0.11 eV on average (at worst 0.78 too low). Another k-point moved its change by up to 0.24 eV in a test with a small gap, and by 0.03 or less in four others.", "doubts": ["Some of these results are doubtful; see the notes after them."], "barrier_eV": 3.57, "each_run_with_its_scf": ["17.4 minutes on 32 vCPUs, with 24 GiB", "16.1 minutes on 32 vCPUs, with 24 GiB"], "notes_on_the_results": {"doubts": ["r²SCAN's own value at that k-point differs by 0.38 eV from that with the cell's usual sampling, so the defect's levels disperse or its state differs."]}}, {"method": "RPA+ on HSE06's orbitals", "program": "dft", "how": "HSE06's value, plus the change from HSE06 to exact exchange with random-phase correlation and a local short-range correction, evaluated once on HSE06's orbitals. That is for the whole cell of 128 sites at 500 eV, without the cores' correlation, at the one k-point (½, ½, 0).", "known_error": "It missed 20 measured barriers in covalent semiconductors by 0.11 eV on average (at worst 0.77 too low). Other k-points moved its change by up to 0.05 eV in five hops in Si and Ge.", "doubts": ["Some of these results are doubtful; see the notes after them."], "barrier_eV": 3.58, "each_run_with_its_scf": ["21.7 minutes on 32 vCPUs, with 30 GiB", "21.0 minutes on 32 vCPUs, with 30 GiB"], "notes_on_the_results": {"doubts": ["HSE06's own value at that k-point differs by 0.35 eV from that with the cell's usual sampling, so the defect's levels disperse or its state differs."]}}, {"method": "CCSD(T) embedded in RPA+", "program": "dft", "how": "The value in RPA+ on HSE06's orbitals, plus the change when coupled cluster with singles, doubles and perturbative triples replaces it for 92 electrons on and around 1 Ag and 12 C, in the same cell and at the same k-point. It keeps about 8 to 11 virtual natural orbitals for each occupied one, with an MP2 correction for more. The rest of the crystal stays in RPA+.", "known_error": "It missed 20 measured barriers in covalent semiconductors by 0.11 eV on average (at worst 0.73 too low). A larger region or more virtual orbitals moved it by up to 0.03 eV in five simple closed-shell hops.", "barrier_eV": 3.59, "each_run_with_its_scf_and_rpa": ["110.8 minutes on 60 vCPUs, with 71 GiB", "107.4 minutes on 60 vCPUs, with 71 GiB"]}], "warnings_in_those_runs": {"correlation_precision": "With these settings, the correlated method runs partly below double precision."}, "structures": {"about": "r²SCAN's places in the smaller cell, in Å, of the atoms near the change, at the minimum and then at the saddle, where like atoms are paired by nearness. The saddle needn't lie beside the minimum, so the arrows needn't show a single hop, and an atom's periodic image may be nearer to the guest than the place that is shown. A star marks CCSD(T)'s region.", "unit_cell_ang": [[3.56, 0.0, 0.0], [0.0, 3.56, 0.0], [0.0, 0.0, 3.56]], "supercell_ang": [[0.0, 7.12, 7.12], [7.12, 0.0, 7.12], [7.12, 7.12, 0.0]], "atoms": ["Ag* 0.00 0.00 0.00 → 1.02 -0.23 0.54", "C* -1.32 -1.34 -0.67 → -0.19 0.08 -0.66", "C* -1.72 -0.58 1.52 → -0.89 -0.68 0.53", "C* -1.72 -1.53 0.57 → -1.64 -1.62 -0.28", "C* -1.34 0.67 1.34 → -1.58 0.24 1.51", "C* -2.55 -2.59 0.88 → -2.46 -2.46 0.65", "C* -2.54 -0.88 2.59 → -2.44 -0.65 2.43", "C* -0.78 1.26 -1.26 → -0.75 1.20 -1.23", "C* -0.60 -2.45 -1.26 → -0.67 -2.47 -1.15", "C* -2.43 -0.56 -1.27 → -2.48 -0.67 -1.16", "C* 1.24 -0.78 -1.25 → 1.00 -0.68 -1.37", "C* 1.24 1.25 0.78 → 1.37 1.49 0.89", "C* 2.04 0.25 1.57 → 2.24 0.40 1.75", "C 0.28 -1.65 1.65 → 0.23 -1.68 1.62", "C 2.04 -1.57 -0.25 → 2.10 -1.68 -0.24", "C -1.57 0.31 -2.13 → -1.60 0.24 -2.08", "C -3.46 -1.68 1.68 → -3.32 -1.54 1.54", "C 1.11 -0.64 2.44 → 1.16 -0.67 2.58", "C 2.91 -0.65 0.65 → 3.06 -0.66 0.69", "C -1.55 -3.42 1.64 → -1.54 -3.33 1.54", "C -1.55 -1.65 3.43 → -1.54 -1.54 3.33", "C 0.30 -1.58 -2.11 → 0.20 -1.61 -2.12", "C -2.43 1.28 0.56 → -2.45 1.14 0.64", "C 1.12 -2.44 0.65 → 1.15 -2.54 0.67", "C -0.61 1.26 2.45 → -0.63 1.12 2.42", "C -3.30 -3.33 -0.21 → -3.31 -3.32 -0.23", "C -1.57 2.13 -0.31 → -1.56 2.04 -0.24", "C -0.64 -2.51 2.51 → -0.67 -2.46 2.46", "C 0.25 2.02 -2.02 → 0.23 2.03 -2.03", "C -1.54 -3.33 -2.05 → -1.55 -3.35 -2.03", "C -3.32 -1.53 -2.05 → -3.34 -1.55 -2.03", "C -0.63 -0.64 -2.96 → -0.68 -0.67 -2.96", "C -3.29 0.25 -0.25 → -3.34 0.24 -0.25", "C -3.30 0.21 3.33 → -3.32 0.23 3.32", "C 0.22 -3.31 -0.25 → 0.23 -3.35 -0.24", "C 2.04 0.22 -2.02 → 1.99 0.24 -2.06", "C -4.19 -0.68 0.68 → -4.21 -0.65 0.65", "C 0.30 2.11 1.58 → 0.26 2.10 1.59", "C 2.04 2.03 -0.22 → 2.07 2.10 -0.22", "C -2.43 -2.43 -2.93 → -2.44 -2.44 -2.91", "C 0.22 0.25 3.31 → 0.25 0.24 3.35", "C 1.14 1.12 -2.91 → 1.12 1.14 -2.93", "C -4.18 -2.42 -1.11 → -4.22 -2.44 -1.12", "C 2.91 1.12 -1.12 → 2.90 1.12 -1.11", "C -2.41 -4.21 -1.12 → -2.43 -4.23 -1.13", "C -0.66 -4.22 0.66 → -0.65 -4.22 0.65", "C -0.66 -0.66 4.22 → -0.65 -0.65 4.23", "C 3.80 0.23 -0.23 → 3.83 0.24 -0.23", "C -3.32 2.05 1.53 → -3.32 2.01 1.54", "C -0.64 2.96 0.64 → -0.64 2.92 0.66", "C -4.18 1.11 2.42 → -4.21 1.12 2.43", "C -1.54 -1.53 -3.82 → -1.55 -1.55 -3.82", "C 1.14 2.91 -1.11 → 1.13 2.92 -1.12", "C 0.25 0.24 -3.82 → 0.23 0.24 -3.81", "C 2.92 1.12 2.45 → 3.03 1.21 2.55", "C -1.54 2.05 3.33 → -1.54 2.00 3.31", "C -2.41 1.12 4.21 → -2.43 1.12 4.21", "C 2.02 -1.55 3.33 → 2.04 -1.56 3.37", "C 3.80 -1.54 1.54 → 3.85 -1.56 1.57"]}, "run_times": ["r²SCAN single point, in the DFT code, 3 runs (129 atoms): 6 to 11 s each on 16 vCPUs (AMD EPYC).", "HSE06 single point, in the DFT code, 2 runs (129 atoms): 27 to 32 s each on 16 vCPUs (AMD EPYC).", "RPA+ single point on r²SCAN's orbitals, in the DFT code, 2 runs (129 atoms): 965 to 1,045 s each on 32 vCPUs (AMD EPYC).", "RPA+ single point on HSE06's orbitals, in the DFT code, 2 runs (129 atoms): 1,264 to 1,304 s each on 32 vCPUs (AMD EPYC).", "CCSD(T) within RPA+ single point on HSE06's orbitals, in the DFT code, 2 runs (129 atoms): 6,447 to 6,650 s each on 60 vCPUs (Intel Xeon)."]}